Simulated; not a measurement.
{"material": "P2₁/c Ca₃WO₆(10-1) on P-4m2 HgCdTe₂(100) [zincblende (110)]", "family": "junctions of semiconductors and insulators", "design": {"substrate": "HgCdTe2", "film": "Ca3WO6", "fit": 1}, "method": "One abrupt interface between two stoichiometric slabs in vacuum, at 0 K, with the film strained to the substrate. Indices are on the axes of each space group's standard setting. Each crystal was relaxed beforehand in r²SCAN+rVV10 in VASP. The learned potential PET-MAD ranked its faces and endings, and with D3 chose the arrangement, and but for magnetic metals and some other magnets set the film's thinning and inner displacements and each slab's far face, which DFT holds as they are. r²SCAN+rVV10 in our DFT code (PAW, 480 eV, dipole correction) relaxed up to 6 Å on each side of the interface, and the same atoms of each slab alone, for up to three pairs of endings. The values are those of the pair with the highest work of separation less the cost of its two cuts, which is the potential's less what the bare slabs gain in DFT. Band edges are those of the unstrained bulk crystals in HSE06, plus any spin–orbit shift from r²SCAN in VASP, lined up by the atoms' potentials in each slab's middle, and followed to the interface along any field there.", "check_against_measurements": {"summary": "The valence offsets were compared with published measurements on 103 pairs, whatever face was measured, and the conduction offsets on 40, many of them derived from measured gaps. They were 0.91 and 0.93 eV off (root mean square). Half of the valence offsets were within 0.38 eV, but 19 missed by over 1 eV, and the worst by 3.9 eV. Sorted afterwards, those with a face that is said to be made neutral by a partly filled plane, or with a warning of a field, did no better than predicting no change, and those with a gap of over 6 eV were about 1.2 eV off. The work and the dipole are unchecked. About a fifth of the library was added after this comparison: most of its magnets, ordered alloys and semimetals, every crystal of over 24 atoms, and those with Pr, Nd or a noble gas.", "properties": {"valence offset": {"bar": "missed, with a mean error in a change of 0.92 eV, against a bar of 0.35 and 1.76 for predicting no change", "least_change_taken_as_resolved": "0.95 eV"}, "conduction offset": {"bar": "missed, with a mean error in a change of 0.70 eV, against a bar of 0.35 and 1.42 for predicting no change", "least_change_taken_as_resolved": "0.95 eV"}}}, "warnings": ["Spin–orbit coupling may close or invert HgCdTe₂'s gap, which these edges don't allow for, so they may be out by a few tenths of an eV.", "Under this face, HgCdTe₂'s ordered cell has planes with unlike shares of Hg and Cd, where a random alloy's are alike. So its bare levels and the values belong to this ordering and ending, and needn't be the alloy's.", "HgCdTe₂ is a small ordered cell, which stands for a crystal whose mixed atoms are usually disordered. Its gap and band edges may differ from a random one's by a few tenths of an eV.", "Nothing tests how far the two crystals would react in time, or whether this interface could be grown. Other faces, endings or oxygen contents can give very different values."], "caution": "Some of these results are doubtful; see the notes after them.", "substrate": {"formula": "HgCdTe2", "space_group": "P-4m2", "lattice_lengths_A": [4.609, 4.609, 6.555], "face": "(100)", "cells_in_the_ending": 1, "outer_planes_before_relaxing": "CdTe, HgTe at 2.3 Å", "on_the_relaxed_bare_face": "each element's outermost atom lies at a depth of 0.0 Å for Te, 0.8 Å for Cd and 2.4 Å for Hg", "hse06_gap_eV": 0.43, "r2scan_rvv10_gap_without_spin_orbit_coupling_eV": 0.29, "spin_orbit_coupling_included": true, "bare_ionisation_energy_eV": 5.1, "bare_electron_affinity_eV": 4.66}, "film": {"formula": "Ca3WO6", "space_group": "P2_1/c", "lattice_lengths_A": [5.518, 5.811, 9.664], "face": "(10-1)", "cells_in_the_ending": 1, "outer_planes_before_relaxing": "O₂, O at 0.5 Å, Ca₃W at 1.2 Å, O₂ at 2.0 Å", "on_the_relaxed_bare_face": "each element's outermost atom lies at a depth of 0.0 Å for O, 0.6 Å for Ca and 1.0 Å for W", "note": "The lattice lengths are the unstrained crystal's, and the bare levels the strained film's.", "hse06_gap_eV": 4.62, "r2scan_rvv10_gap_without_spin_orbit_coupling_eV": 3.63, "spin_orbit_coupling_included": true, "bare_ionisation_energy_eV": 7.3, "bare_electron_affinity_eV": 2.68}, "fit": "2 cells of Ca₃WO₆(10-1) on 3 of HgCdTe₂(100), with [101] along [011], in 90.6 Å² and 200 atoms; the film is strained by +0.6% and −2.7% in the plane and +1.2% along its normal", "values": {"valence_offset_eV": -2.76, "conduction_offset_eV": 1.42, "work_of_separation_J_per_m2": 0.56, "shortest_distance_across_A": 2.17, "interface_dipole_eV": -0.56, "alignment": "straddling (type I), with the lower conduction edge in HgCdTe₂ and the higher valence edge in HgCdTe₂"}, "standard_errors": {}, "definitions": {"valence_offset_eV": "The film's valence edge less the substrate's.", "conduction_offset_eV": "The film's conduction edge less the substrate's.", "work_of_separation_J_per_m2": "The energy to part the interface into two relaxed slabs, with the film still strained.", "shortest_distance_across_A": "The shortest distance between an atom of the substrate and one of the film.", "interface_dipole_eV": "How far joining raises the film's levels against the substrate's, from where a common vacuum level puts them."}, "search": ["the learned potential PET-MAD, with D3's dispersion, relaxed 64 placings of 4 pairs of endings, and has a work of separation of 0.56 J/m² for this one", "HgCdTe₂ ends, before relaxing and in one cell of its face, in CdTe, HgTe at 2.3 Å", "Ca₃WO₆ ends, before relaxing and in one cell of its face, in O₂, O at 0.5 Å, Ca₃W at 1.2 Å, O₂ at 2.0 Å", "HgCdTe₂'s indices are on its ordered cell's axes, and its (100) is the (110) face of its parent zincblende"], "other_endings": ["in the same DFT with Ca₃WO₆ ending in O, O₂ at 0.8 Å, Ca₃W at 1.6 Å, O₂ at 2.3 Å (the cut goes through a plane of O₂, and leaves it partly filled, with O), which ranks 0.10 J/m² behind: valence offset −2.80 eV, conduction offset +1.38 eV, dipole −0.85 eV and work of separation 0.62 J/m², with a bare ionisation energy of 7.05 eV for Ca₃WO₆ and O–Cd nearest across (its joined cell's furthest atom, of Cd, moved 1.60 Å; less sure, for a rearranged joined cell)", "in the same DFT with HgCdTe₂ ending in HgTe, CdTe at 2.3 Å, which ranks 0.17 J/m² behind: valence offset −2.61 eV, conduction offset +1.58 eV, dipole −0.51 eV and work of separation 0.39 J/m², with a bare ionisation energy of 5.21 eV for HgCdTe₂ and O–Hg nearest across (its joined cell's furthest atom, of Hg, moved 1.67 Å; less sure, for a rearranged joined cell)"], "bonding": "shortest distance across 2.17 Å (O–Cd, the film's atom first); contacts within 1.17 times their covalent radii and 0.7 Å of both atoms' shortest: O–Cd 3.3 per nm² at 2.17–2.33 Å, Ca–Te 4.4 per nm² at 3.18–3.64 Å", "structure": {"cell_A": [[4.609, 6.555, 0.0], [-9.218, 6.555, 0.0], [0.0, 0.0, 56.0]], "symbols": "Hg Te Cd Te Hg Te Cd Te Hg Te Cd Te Hg Te Cd Te Hg Te Cd Te Hg Te Cd Te Hg Te Cd Te Hg Te Cd Te Hg Te Cd Te Hg Te Cd Te Hg Te Cd Te Hg Te Cd Te Hg Te Cd Te Hg Te Cd Te Hg Te Cd Te O O O Ca Ca W Ca O O O O O O Ca Ca W Ca O O O O O O Ca Ca W Ca O O O O O O Ca Ca W Ca O O O O O O Ca Ca W Ca O O O O O O Ca Ca W Ca O O O O O O Ca Ca W Ca O O O O O O Ca Ca W Ca O O O O O O Ca Ca W Ca O O O O O O Ca Ca W Ca O O O O O O Ca Ca W Ca O O O O O O Ca Ca W Ca O O O O O O Ca Ca W Ca O O O O O O Ca Ca W Ca O O O", "substrate_atoms": 60, "positions_from_the_learned_potential_A": [[-4.61, 6.11, 7.99], [-2.31, 11.33, 7.19], [-2.3, 9.91, 9.63], [-4.61, 8.26, 9.73], [-4.61, 6.56, 12.01], [-2.3, 11.46, 12.01], [-2.3, 9.83, 14.32], [-4.61, 8.2, 14.32], [-4.61, 6.56, 16.62], [-2.3, 11.46, 16.62], [-2.3, 9.83, 18.93], [-4.61, 8.2, 18.93], [-4.61, 6.56, 21.23], [-2.3, 11.46, 21.23], [-2.3, 9.83, 23.54], [-4.61, 8.2, 23.54], [-4.41, 6.72, 25.99], [-6.81, 5.14, 25.64], [-2.02, 10.61, 28.13], [-4.3, 8.46, 28.12], [-4.61, 12.66, 7.99], [2.3, 4.78, 7.19], [2.31, 3.36, 9.63], [0.0, 1.7, 9.73], [0.0, 0.0, 12.01], [2.3, 4.91, 12.01], [2.3, 3.28, 14.32], [-0.0, 1.65, 14.32], [0.0, 0.0, 16.62], [2.3, 4.91, 16.62], [2.3, 3.28, 18.93], [-0.0, 1.65, 18.93], [0.0, 0.0, 21.23], [2.3, 4.91, 21.23], [2.3, 3.28, 23.54], [-0.0, 1.65, 23.54], [-4.73, 12.9, 25.69], [2.09, 4.93, 25.83], [-6.86, 9.4, 27.68], [0.08, 1.24, 28.16], [-0.0, 6.11, 7.99], [-2.31, 4.78, 7.19], [-2.3, 3.36, 9.63], [0.0, 8.26, 9.73], [0.0, 6.56, 12.01], [-2.3, 4.91, 12.01], [-2.3, 3.28, 14.32], [0.0, 8.2, 14.32], [0.0, 6.56, 16.62], [-2.3, 4.91, 16.62], [-2.3, 3.28, 18.93], [0.0, 8.2, 18.93], [0.0, 6.56, 21.23], [-2.3, 4.91, 21.23], [-2.3, 3.28, 23.54], [0.0, 8.2, 23.54], [-0.28, 6.69, 25.9], [-2.34, 4.75, 25.96], [-2.36, 2.74, 27.97], [-0.37, 8.26, 28.21], [-1.21, 2.0, 48.81], [1.51, 4.84, 48.64], [-5.07, 11.61, 48.6], [-0.62, 3.98, 48.06], [0.38, 0.69, 48.16], [-6.33, 10.5, 47.81], [1.69, 7.32, 48.15], [-2.4, 5.53, 48.19], [-0.17, 6.34, 47.03], [-2.99, 2.55, 46.55], [2.39, 4.45, 46.13], [-0.87, 0.81, 46.13], [-0.44, 3.43, 45.8], [-0.29, 8.65, 45.14], [0.58, 5.46, 45.13], [-1.77, 2.17, 45.17], [1.44, 2.38, 44.86], [1.59, 7.42, 44.46], [-2.69, 3.56, 44.13], [-1.15, 6.11, 43.85], [-0.68, 1.92, 43.54], [1.25, 4.26, 43.26], [3.66, 5.44, 42.97], [-0.87, 3.94, 42.41], [-8.65, 7.08, 42.32], [-6.35, 10.36, 42.32], [1.99, 6.94, 42.24], [-2.54, 5.44, 41.68], [-0.13, 6.63, 41.38], [-2.8, 2.4, 41.1], [2.3, 4.74, 40.75], [-0.77, 0.8, 40.46], [-0.46, 3.48, 40.18], [-0.35, 8.52, 39.61], [0.57, 5.45, 39.53], [-1.73, 2.18, 39.53], [1.5, 2.39, 39.44], [1.6, 7.43, 38.88], [-2.7, 3.55, 38.6], [-1.16, 6.17, 38.31], [-0.66, 1.95, 37.96], [1.27, 4.29, 37.68], [3.68, 5.46, 37.38], [-0.85, 3.97, 36.82], [-8.64, 7.11, 36.74], [-6.33, 10.39, 36.74], [2.01, 6.96, 36.65], [-2.52, 5.47, 36.09], [-0.11, 6.65, 35.8], [-2.78, 2.43, 35.52], [2.34, 4.83, 35.2], [-0.66, 0.88, 34.89], [-0.48, 3.51, 34.56], [-0.26, 8.53, 34.15], [0.63, 5.39, 33.9], [-1.7, 2.21, 33.9], [1.41, 2.12, 33.81], [1.63, 7.39, 33.4], [-2.82, 3.44, 32.99], [-1.37, 6.28, 33.17], [-0.63, 1.88, 32.38], [1.46, 3.92, 32.39], [3.39, 5.6, 31.89], [-0.24, 3.58, 30.76], [-8.4, 6.16, 30.79], [-6.18, 10.41, 31.3], [1.95, 7.36, 31.14], [-2.71, 5.79, 30.6], [0.01, 5.96, 30.89], [-2.19, 2.76, 30.14], [-5.81, 5.28, 48.81], [-3.09, 8.11, 48.64], [-0.46, 8.33, 48.6], [-5.23, 7.26, 48.06], [-4.23, 3.96, 48.16], [-1.72, 7.22, 47.81], [-2.92, 10.59, 48.15], [-7.01, 8.81, 48.19], [-4.78, 9.62, 47.03], [-7.6, 5.83, 46.55], [-2.22, 7.72, 46.13], [-5.48, 4.09, 46.13], [-5.05, 6.71, 45.8], [-4.9, 11.93, 45.14], [-4.03, 8.74, 45.13], [-6.38, 5.44, 45.17], [-3.17, 5.66, 44.86], [-3.02, 10.7, 44.46], [-7.3, 6.84, 44.13], [-5.76, 9.38, 43.85], [-5.29, 5.2, 43.54], [-3.36, 7.54, 43.26], [-0.95, 8.71, 42.97], [-5.48, 7.22, 42.41], [-4.05, 3.8, 42.32], [-1.74, 7.08, 42.32], [-2.62, 10.21, 42.24], [-7.15, 8.72, 41.68], [-4.74, 9.9, 41.38], [-7.41, 5.68, 41.1], [-2.31, 8.02, 40.75], [-5.38, 4.08, 40.46], [-5.07, 6.75, 40.18], [-4.96, 11.79, 39.61], [-4.04, 8.73, 39.53], [-6.34, 5.45, 39.53], [-3.11, 5.67, 39.44], [-3.0, 10.71, 38.88], [-7.3, 6.83, 38.6], [-5.76, 9.45, 38.31], [-5.27, 5.23, 37.96], [-3.34, 7.56, 37.68], [-0.93, 8.74, 37.38], [-5.46, 7.25, 36.82], [-4.03, 3.83, 36.74], [-1.72, 7.11, 36.74], [-2.6, 10.24, 36.65], [-7.13, 8.75, 36.09], [-4.72, 9.93, 35.8], [-7.39, 5.71, 35.52], [-2.33, 8.1, 35.22], [-5.33, 4.12, 34.89], [-5.16, 6.81, 34.54], [-4.9, 11.94, 34.15], [-4.05, 8.69, 33.91], [-6.36, 5.45, 33.91], [-3.29, 5.39, 34.01], [-3.01, 10.63, 33.36], [-7.47, 6.59, 32.89], [-5.76, 8.86, 32.21], [-5.15, 5.16, 32.47], [-3.09, 7.91, 31.92], [-0.57, 8.52, 31.58], [-4.9, 6.9, 30.87], [-3.87, 3.84, 30.94], [-1.49, 6.84, 31.48], [-2.4, 9.97, 31.28], [2.03, 3.68, 29.84], [-4.48, 10.53, 30.54], [-6.39, 5.21, 30.0]], "relaxed_positions_A": [[-4.61, 6.11, 7.99], [-2.31, 11.33, 7.19], [-2.3, 9.91, 9.63], [-4.61, 8.26, 9.73], [-4.61, 6.56, 12.01], [-2.3, 11.46, 12.01], [-2.3, 9.83, 14.32], [-4.61, 8.2, 14.32], [-4.61, 6.56, 16.62], [-2.3, 11.46, 16.62], [-2.3, 9.83, 18.93], [-4.61, 8.2, 18.93], [-4.61, 6.56, 21.23], [-2.3, 11.46, 21.23], [-2.3, 9.83, 23.54], [-4.61, 8.2, 23.54], [-4.38, 6.76, 25.99], [-6.78, 5.15, 25.62], [-2.04, 10.62, 28.13], [-4.3, 8.48, 28.15], [-4.61, 12.66, 7.99], [2.3, 4.78, 7.19], [2.31, 3.36, 9.63], [0.0, 1.7, 9.73], [0.0, 0.0, 12.01], [2.3, 4.91, 12.01], [2.3, 3.28, 14.32], [0.0, 1.65, 14.32], [0.0, 0.0, 16.62], [2.3, 4.91, 16.62], [2.3, 3.28, 18.93], [0.0, 1.65, 18.93], [0.0, 0.0, 21.23], [2.3, 4.91, 21.23], [2.3, 3.28, 23.54], [0.0, 1.65, 23.54], [-4.72, 12.86, 25.65], [2.09, 4.94, 25.82], [-6.85, 9.42, 27.67], [0.11, 1.22, 28.16], [-0.0, 6.11, 7.99], [-2.31, 4.78, 7.19], [-2.3, 3.36, 9.63], [0.0, 8.26, 9.73], [0.0, 6.56, 12.01], [-2.3, 4.91, 12.01], [-2.3, 3.28, 14.32], [0.0, 8.2, 14.32], [0.0, 6.56, 16.62], [-2.3, 4.91, 16.62], [-2.3, 3.28, 18.93], [0.0, 8.2, 18.93], [0.0, 6.56, 21.23], [-2.3, 4.91, 21.23], [-2.3, 3.28, 23.54], [0.0, 8.2, 23.54], [-0.32, 6.7, 25.88], [-2.35, 4.74, 25.97], [-2.33, 2.7, 27.98], [-0.35, 8.25, 28.21], [-1.21, 2.0, 48.81], [1.51, 4.84, 48.65], [-5.07, 11.62, 48.61], [-0.62, 3.98, 48.07], [0.38, 0.69, 48.16], [-6.33, 10.5, 47.82], [1.69, 7.32, 48.15], [-2.4, 5.53, 48.19], [-0.17, 6.35, 47.04], [-2.99, 2.55, 46.55], [2.39, 4.45, 46.13], [-0.87, 0.82, 46.13], [-0.44, 3.43, 45.8], [-0.29, 8.65, 45.14], [0.58, 5.46, 45.13], [-1.77, 2.17, 45.17], [1.44, 2.39, 44.86], [1.59, 7.42, 44.47], [-2.69, 3.56, 44.13], [-1.15, 6.11, 43.85], [-0.68, 1.93, 43.55], [1.25, 4.26, 43.26], [3.66, 5.44, 42.97], [-0.87, 3.95, 42.41], [-8.65, 7.08, 42.33], [-6.35, 10.36, 42.32], [1.99, 6.94, 42.24], [-2.54, 5.45, 41.68], [-0.13, 6.63, 41.39], [-2.8, 2.41, 41.1], [2.3, 4.74, 40.76], [-0.77, 0.8, 40.47], [-0.46, 3.48, 40.18], [-0.35, 8.52, 39.62], [0.57, 5.46, 39.53], [-1.73, 2.18, 39.53], [1.5, 2.39, 39.45], [1.6, 7.44, 38.89], [-2.7, 3.56, 38.6], [-1.16, 6.18, 38.31], [-0.66, 1.95, 37.96], [1.27, 4.29, 37.68], [3.68, 5.47, 37.39], [-0.85, 3.98, 36.83], [-8.64, 7.11, 36.74], [-6.33, 10.39, 36.74], [2.01, 6.97, 36.66], [-2.52, 5.47, 36.1], [-0.11, 6.66, 35.8], [-2.78, 2.43, 35.52], [2.34, 4.84, 35.21], [-0.66, 0.88, 34.91], [-0.49, 3.52, 34.57], [-0.26, 8.52, 34.15], [0.64, 5.39, 33.9], [-1.7, 2.22, 33.9], [1.42, 2.12, 33.8], [1.63, 7.39, 33.4], [-2.82, 3.44, 32.99], [-1.37, 6.28, 33.19], [-0.63, 1.87, 32.38], [1.46, 3.92, 32.39], [3.38, 5.6, 31.89], [-0.23, 3.58, 30.76], [-8.4, 6.14, 30.8], [-6.18, 10.41, 31.3], [1.94, 7.37, 31.14], [-2.72, 5.8, 30.61], [0.0, 5.96, 30.91], [-2.19, 2.77, 30.15], [-5.81, 5.28, 48.81], [-3.09, 8.12, 48.65], [-0.46, 8.34, 48.61], [-5.23, 7.26, 48.07], [-4.23, 3.97, 48.16], [-1.72, 7.23, 47.82], [-2.92, 10.6, 48.15], [-7.01, 8.81, 48.19], [-4.78, 9.62, 47.04], [-7.6, 5.83, 46.55], [-2.22, 7.73, 46.13], [-5.48, 4.09, 46.13], [-5.05, 6.71, 45.8], [-4.9, 11.93, 45.14], [-4.03, 8.74, 45.13], [-6.38, 5.45, 45.17], [-3.17, 5.66, 44.86], [-3.02, 10.7, 44.47], [-7.3, 6.84, 44.13], [-5.76, 9.39, 43.85], [-5.29, 5.2, 43.55], [-3.36, 7.54, 43.26], [-0.95, 8.72, 42.97], [-5.48, 7.23, 42.41], [-4.05, 3.8, 42.33], [-1.74, 7.08, 42.32], [-2.62, 10.22, 42.24], [-7.15, 8.72, 41.68], [-4.74, 9.91, 41.39], [-7.41, 5.68, 41.1], [-2.31, 8.02, 40.76], [-5.38, 4.08, 40.47], [-5.07, 6.76, 40.18], [-4.96, 11.8, 39.62], [-4.04, 8.74, 39.53], [-6.34, 5.46, 39.53], [-3.11, 5.67, 39.45], [-3.0, 10.71, 38.89], [-7.3, 6.84, 38.6], [-5.76, 9.46, 38.31], [-5.27, 5.23, 37.96], [-3.34, 7.57, 37.68], [-0.93, 8.75, 37.39], [-5.46, 7.25, 36.83], [-4.03, 3.83, 36.74], [-1.72, 7.11, 36.74], [-2.6, 10.25, 36.66], [-7.13, 8.75, 36.1], [-4.72, 9.93, 35.8], [-7.39, 5.71, 35.52], [-2.33, 8.1, 35.22], [-5.34, 4.1, 34.9], [-5.16, 6.81, 34.54], [-4.91, 11.96, 34.14], [-4.06, 8.69, 33.91], [-6.36, 5.44, 33.92], [-3.29, 5.39, 34.01], [-3.0, 10.62, 33.37], [-7.47, 6.58, 32.89], [-5.77, 8.86, 32.21], [-5.14, 5.15, 32.48], [-3.1, 7.91, 31.94], [-0.58, 8.51, 31.59], [-4.91, 6.9, 30.89], [-3.87, 3.85, 30.93], [-1.5, 6.84, 31.49], [-2.4, 9.96, 31.29], [2.03, 3.68, 29.83], [-4.48, 10.52, 30.55], [-6.38, 5.19, 30.0]], "largest_force_eV_per_A": 0.054}, "notes_on_the_results": {"warnings": ["The joined cell has rearranged, moving an atom of O in Ca₃WO₆ by 1.6 Å, and another search could end elsewhere."]}, "run_times": ["structure search with the learned potential PET-MAD and D3 (200 atoms): 535 s on 16 vCPUs (Intel Xeon).", "r²SCAN+rVV10 potentials and edges of a bulk crystal in our DFT code, 2 runs (4 to 20 atoms): 4 to 10 s each on 16 vCPUs (AMD EPYC, Intel Xeon).", "HSE06 band edges of a bulk crystal in our DFT code (4 atoms): 8 s on 16 vCPUs (AMD EPYC).", "HSE06 band edges of a bulk crystal in our DFT code (20 atoms): 14 s on 60 vCPUs (Intel Xeon).", "r²SCAN+rVV10 relaxation of a slab in our DFT code, 7 runs (60 to 200 atoms): 47 to 1,283 s each on 16 vCPUs (AMD EPYC, Intel Xeon).", "r²SCAN+rVV10 single point of a slab in our DFT code, 7 runs (60 to 200 atoms): 51 to 866 s each on 16 vCPUs (AMD EPYC, Intel Xeon)."]}